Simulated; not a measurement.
{"film": "amorphous In–Ga–Zn oxide (In:Ga:Zn = 4:1:1)", "defect": "one added O", "series": "Added O atoms in amorphous In–Ga–Zn oxide (In:Ga:Zn = 4:1:1), from site to site", "method": "Plane-wave PAW DFT in our DFT code, at the one k-point (¼, ¼, ¼) and at the film's own fixed lattice. r²SCAN found the structures, with the middle of a smooth cutoff at 330 eV in the searches and then at 540 eV. HSE06, DD-PBE0 and HISS are single points at those structures, at 510 eV. DD-PBE0 has 1/ε∞ = 0.257 of exact exchange, by the film's calculated ε∞, and HISS is a double range-separated hybrid. An even number of electrons was relaxed without spin, and then tested for a lower magnetic state in r²SCAN, but in the hybrids only at a peroxide's saddles with a narrow gap. \"HSE06, relaxed\" is no single point, but has each structure converged again in HSE06. At each charge DFT relaxed starting structures about the site. Where a first round of those gave a form of the wanted sort, with an even number of electrons, a learned potential proposed more. The lowest form of that sort was taken, which needn't be the lowest in the cell. Where hops were searched, it then settled, step by step, into any lower minimum that it reaches with its charge kept, either over less than 0.2 eV or, if that minimum is no hop away, by a way no higher than its lowest hop. The film wasn't annealed about it. At −2 the added O is an oxide ion like the rest, and is taken to be the one that is left over when all O are matched to the perfect film's sites by the least movement. At 0 two O are bonded, as a peroxide. The first starts lay within about 3.5 Å of the chosen O, and were followed wherever they relaxed to. The charge −1, which has one hole within 4.2 Å of the added O, was searched from their forms. A single hole counts as trapped if two atoms have at least 0.45 of its spin in r²SCAN, by Hirshfeld's moments. r²SCAN tends to spread a hole, and to distort the film too little about it. It may find none where a hybrid would, and the hybrids' single points may bind one too weakly. That, or a missed form, would make the correlation energy U too low. So a hole was also relaxed in HSE06 directly, with the metals pushed back from one O near the defect, and the spin set there. It began from r²SCAN's lowest minimum, or from the form with no hole, and r²SCAN's starts may include its result. In \"HSE06, relaxed\", levels and comparisons between sites take the lower of the two forms, unless that hole went over 4.2 Å away. Where it's over 0.1 eV the lower, those comparisons leave out the other methods' values that involve this charge, as a film's means always do. They leave out those values in every method where HSE06's hole didn't stay at the defect, and r²SCAN's lies over 0.2 eV above one that spread or went elsewhere. A hop moves the defect by over 1.5 Å, or changes which anions are bonded to each other. It keeps its charge all the way, and in r²SCAN has a barrier back of at least 0.15 eV. Ways on which the charge leaves for a band weren't aimed at, and don't count. An oxide ion often moves by pushing on the next, so any O within 3 Å of it may make that move. But where the spare's own place moves no more than 1.5 Å, it's called a rearrangement, and isn't ranked among the ion's hops. A peroxide's paths were searched without spin, so a lower one on which its two holes part would be missed. A hop's barrier is r²SCAN's highest saddle over the start, with no zero-point energy or correction for images. Where it has several, those within 0.1 eV of that one were tested too, and some lower ones, as where its prefactor is large. So was every saddle at which a peroxide's bond is over 1.6 Å long, or shared with a third O, as the hybrids raise those. Its rate adds the waiting time over any of them that lengthens the wait by a quarter or more in some method. An untested one may still be the slowest. A rate is along that one way, and counts no time in any minimum but the start. A hop's end may fall further. A single hop may be undone, so these aren't the activation energies of diffusion. Climbing-image nudged elastic bands (NEBs) ran towards the likeliest neighbouring minima. A saddle was sought at each hump, and any that converged was relaxed down both sides, until saddles, or NEBs with no hump, joined the two ends, or a few rounds had run. The lowest hops found are given, with each sort of end in turn. Rates are from harmonic transition-state theory with quantum modes and no thermal expansion, times Skodje and Truhlar's tunnelling factor for a parabolic barrier. A prefactor is one saddle's rate divided by exp(−barrier/kT), so it includes the zero-point energy, which the barrier leaves out. Every method's rate has r²SCAN's prefactor, in which any other mode within 15 cm⁻¹ of zero counts as 15. The modes are the whole cell's, at the lower cutoff. Structures and charges are r²SCAN's. A way that was still unjoined after a few rounds of NEBs was dropped, unless those put it under every joined hop, in which case more were run. In, Ga and Zn count as bonded to O, F or N within 2.65, 2.35 and 2.5 Å, and to Cl within 0.35 more. Two anions are bonded within 2.1 Å, or 2.3 with Cl. A metal's count of O leaves out an added O₂. Its bond to O is broken or made if it passes that length by 0.15 Å on both sides.", "film's_making": "The film is modelled by 7 cubic, periodic and stoichiometric cells of 174 atoms, with no surface and no hydrogen of their own. A learned potential cooled each from a melt, at 10 K/ps from 1,900 to 700 K, at no pressure. 1 more of this film's cells was dropped for beginning to crystallise. r²SCAN relaxed the cells to zero pressure, though a cube keeps a shear stress of about 1 GPa, and aged them: it put a vacancy (neutral, and +2) or a proton at each O, or a hydride beside each metal atom, relaxed, undid that and relaxed again, and kept any form that was over 0.04 eV lower with no O–O or metal–metal bond. A wider search can still find lower ones. A sputtered or ALD film isn't made so, and its structure may differ.", "known_errors": "At 14 sites of seven such defects in two compositions, r²SCAN's search was repeated with about twice the starts and paths. Two, of F and Cl in an O's place, found lower starts and hadn't ended. Of the others' 14 lowest barriers, eight stayed within 0.05 eV, and six fell, by 3 to 23%, so a lower hop is often missed. Converged again in cells four times as large, in r²SCAN at the lower cutoff, 13 barriers moved by 0.06 eV (root mean square; 4% of their mean), and one of them by about 20%. Another, which moves 26 atoms, didn't converge there. At the same structures, 94 r²SCAN barriers, none of them O₂'s, differed in VASP by 0.05 eV (root mean square; 4% of their mean), and the oxide ion's by 9%. Against the RPA at the same structures, 131 barriers of F, Cl, N₂ and the oxide ion differed by 8% in r²SCAN, 4% in HSE06, 5% in DD-PBE0 and 14% in HISS (root mean squares, over their mean of 1.3 eV). But 31 of a peroxide were on average 5% under the RPA's in r²SCAN, and 28% over it in HSE06, 33% in DD-PBE0 and 55% in HISS. These defects' prefactors weren't tested, and nor was the harmonic approximation.", "lab_check": "We know of no measured barrier or rate that is surely this defect's, so these values are unchecked.", "cell": {"atoms": "In48 Ga12 Zn12 O102", "side_Å": 13.18, "film's_density_g/cm³": 6.37}, "site": "cell 3, site 84, an O that was chosen at random, apart from its cell's others", "charges": [{"charge": "−2", "start": {"it_is": "an oxide ion", "its_anions": [{"atom": "O", "its_metals_(and_how_many_O_each_has)": "In at 2.05 Å (5 O), In at 2.08 Å (6 O), In at 2.18 Å (6 O)", "Bader_charge_e": -1.31}]}, "other_charges'_lowest_forms,_with_electrons_at_the_conduction_edge": {"0": {"away_Å": 1.3, "over_this_start,_with_that_move_but_no_barrier_eV": {"r²SCAN": 1.58, "HSE06": 1.83, "DD-PBE0": 2.5, "HISS": 2.71, "HSE06, relaxed": 1.9}}, "−1": {"away_Å": 0.1, "over_this_start,_with_that_move_but_no_barrier_eV": {"r²SCAN": 1.02, "HSE06": 1.34, "DD-PBE0": 1.68, "HISS": 1.87, "HSE06, relaxed": 1.37}}}, "search": "22 relaxations at neighbouring places, 18 NEBs and 16 saddles, some of which may be the same", "hops": [{"hop": "the spare oxide ion moves on", "the_spare's_place_moves,_whichever_O_takes_it,_by_Å": 4.83, "saddles_on_the_way": 2, "film's_change": {"furthest_move": "O by 2.24 Å", "move_over_0.5_Å": "5 O, 3 In and 1 Zn", "bonds_broken": "7 In–O, 1 Ga–O and 2 Zn–O", "bonds_made": "6 In–O, 1 Ga–O and 1 Zn–O"}, "saddle": {"its_unstable_mode_moves_most": "O", "moving_O's_metals": "In at 2.05 Å (5 O), In at 2.08 Å (5 O), In at 2.51 Å (7 O)", "atoms_within_3.5_Å_of_the_moving_O_xyz": "O 0.00 0.00 0.00; In 1.20 0.16 1.65; In -1.98 0.47 -0.40; In 0.90 2.31 -0.39; O 0.93 -1.49 -2.14; O -1.34 2.27 -1.14; O 2.60 1.13 0.51; In 0.99 -2.68 -0.42; O -2.31 0.66 1.69; O 0.39 2.30 1.80; O 2.25 -1.68 0.94; Ga 1.96 -0.07 -2.54; O -2.67 -1.10 -1.62; O 1.56 1.76 -2.41; O 0.47 -0.63 3.33", "imaginary_wavenumber_cm⁻¹": 132}, "end": {"it_is": "an oxide ion", "its_anions": [{"atom": "O", "its_metals_(and_how_many_O_each_has)": "In at 2.07 Å (5 O), In at 2.10 Å (5 O), In at 2.14 Å (6 O)", "Bader_charge_e": -1.27}]}, "end_over_the_start_eV": {"r²SCAN": 0.74, "HSE06": 0.74, "DD-PBE0": 0.74, "HISS": 0.79, "HSE06, relaxed": 0.69}, "barrier_eV": {"r²SCAN": 1.22, "HSE06": 1.17, "DD-PBE0": 1.17, "HISS": 1.14, "HSE06, relaxed": 1.14}, "barrier's_range_across_methods": {"eV": 0.08, "percent_of_their_mean": 7}, "zero-point_change_eV": 0.01, "rates": {"100 °C": {"prefactor_THz": 55.0, "log10_of_the_rate_per_second": {"r²SCAN": -2.7, "HSE06": -2.1, "DD-PBE0": -2.0, "HISS": -1.6, "HSE06, relaxed": -1.6}, "range_in_decades": 1.1}, "250 °C": {"prefactor_THz": 65.0, "log10_of_the_rate_per_second": {"r²SCAN": 2.1, "HSE06": 2.5, "DD-PBE0": 2.6, "HISS": 2.9, "HSE06, relaxed": 2.9}, "range_in_decades": 0.8}, "400 °C": {"prefactor_THz": 71.0, "log10_of_the_rate_per_second": {"r²SCAN": 4.7, "HSE06": 5.1, "DD-PBE0": 5.1, "HISS": 5.3, "HSE06, relaxed": 5.3}, "range_in_decades": 0.6}}}, {"hop": "the spare oxide ion moves on", "the_spare's_place_moves,_whichever_O_takes_it,_by_Å": 7.22, "saddles_on_the_way": 5, "film's_change": {"furthest_move": "O by 2.68 Å", "move_over_0.5_Å": "12 O, 1 Zn and 2 In", "bonds_broken": "6 In–O, 3 Ga–O and 1 Zn–O", "bonds_made": "10 In–O, 2 Ga–O and 1 Zn–O"}, "saddle": {"its_unstable_mode_moves_most": "O", "moving_O's_metals": "Zn at 2.05 Å (5 O), In at 2.10 Å (6 O), In at 2.12 Å (6 O)", "atoms_within_3.5_Å_of_the_moving_O_xyz": "O 0.00 0.00 0.00; Zn 1.03 -0.81 1.58; In 1.68 -0.61 -1.11; In -1.15 0.05 -1.79; O 0.75 1.15 -2.27; Ga 0.41 2.45 -0.95; O 0.04 -1.65 -2.27; O 1.30 -2.54 0.08; O -1.89 1.54 1.58; O 2.80 -0.24 0.74; O -0.52 -1.12 2.65; O 0.58 2.90 0.84; In -0.56 -3.01 -0.75; O -1.41 2.60 -1.41; Ga -1.89 0.15 2.73; O -3.12 0.43 -1.27; O -2.49 -2.26 -0.84", "imaginary_wavenumber_cm⁻¹": 77}, "end": {"it_is": "an oxide ion", "its_anions": [{"atom": "O", "its_metals_(and_how_many_O_each_has)": "Zn at 2.04 Å (4 O), In at 2.20 Å (6 O), In at 2.23 Å (6 O), In at 2.24 Å (6 O)", "Bader_charge_e": -1.29}]}, "end_over_the_start_eV": {"r²SCAN": 1.44, "HSE06": 1.61, "DD-PBE0": 1.62, "HISS": 1.88, "HSE06, relaxed": 1.59}, "barrier_eV": {"r²SCAN": 1.85, "HSE06": 1.92, "DD-PBE0": 1.93, "HISS": 2.09, "HSE06, relaxed": 1.9}, "barrier's_range_across_methods": {"eV": 0.23, "percent_of_their_mean": 12}, "zero-point_change_eV": -0.05, "other_saddles_that_slow_it": [{"over_r²SCAN's_highest_eV": {"r²SCAN": -0.04, "HSE06": -0.07, "DD-PBE0": -0.06, "HISS": -0.04}, "imaginary_wavenumber_cm⁻¹": 25, "zero-point_change_eV": -0.05, "prefactor_THz": {"100 °C": 63.0, "250 °C": 56.0, "400 °C": 53.0}}], "rates": {"100 °C": {"prefactor_THz": 210.0, "log10_of_the_rate_per_second": {"r²SCAN": -11.0, "HSE06": -11.7, "DD-PBE0": -11.9, "HISS": -14.2, "HSE06, relaxed": -11.6}, "range_in_decades": 3.1}, "250 °C": {"prefactor_THz": 200.0, "log10_of_the_rate_per_second": {"r²SCAN": -4.0, "HSE06": -4.4, "DD-PBE0": -4.6, "HISS": -6.2, "HSE06, relaxed": -4.3}, "range_in_decades": 2.2}, "400 °C": {"prefactor_THz": 190.0, "log10_of_the_rate_per_second": {"r²SCAN": -0.1, "HSE06": -0.4, "DD-PBE0": -0.5, "HISS": -1.8, "HSE06, relaxed": -0.3}, "range_in_decades": 1.7}}, "notes": ["Its rates count the other saddle given too, while the barrier and the prefactor beside them are those of r²SCAN's highest alone. A height over it is from single points at both saddles, as the search left them, with spin tested only at a narrow gap. Relaxed HSE06 takes HSE06's.", "Much of the cell rearranges on the way, so its barrier and prefactor may depend strongly on the cell's size."]}], "barriers_of_the_other_hops_that_were_found,_in_r²SCAN_at_the_lower_cutoff_eV": [2.06, 2.19, 2.28], "notes": ["In r²SCAN, another charge's lowest form lies under the top of every hop that was found, so it may sooner change its charge. Doing so in place may take more."]}, {"charge": "0", "start": {"it_is": "a peroxide ion", "bonds": ["O–O at 1.507 Å"], "its_anions": [{"atom": "O", "its_metals_(and_how_many_O_each_has)": "In at 2.16 Å (5 O), In at 2.18 Å (6 O)", "Bader_charge_e": -0.74}, {"atom": "O", "its_metals_(and_how_many_O_each_has)": "Zn at 2.07 Å (4 O), In at 2.32 Å (6 O), In at 2.40 Å (6 O)", "Bader_charge_e": -0.72}]}, "other_charges'_lowest_forms,_with_electrons_at_the_conduction_edge": {"−1": {"away_Å": 1.4, "over_this_start,_with_that_move_but_no_barrier_eV": {"r²SCAN": -0.56, "HSE06": -0.49, "DD-PBE0": -0.82, "HISS": -0.84, "HSE06, relaxed": -0.53}}, "−2": {"away_Å": 1.3, "over_this_start,_with_that_move_but_no_barrier_eV": {"r²SCAN": -1.58, "HSE06": -1.83, "DD-PBE0": -2.5, "HISS": -2.71, "HSE06, relaxed": -1.9}}}, "search": "36 relaxations at neighbouring places, 17 NEBs and 18 saddles, some of which may be the same", "hops": [{"hop": "the O–O bond passes to another pair of O", "saddles_on_the_way": 1, "film's_change": {"furthest_move": "O by 2.02 Å", "move_over_0.5_Å": "1 O and 1 In", "bonds_broken": "4 In–O", "bonds_made": "5 In–O"}, "saddle": {"its_unstable_mode_moves_most": "O", "bonds": ["O–O at 1.955 Å", "O–O at 1.988 Å"], "its_anions": [{"atom": "O", "its_metals_(and_how_many_O_each_has)": "In at 2.09 Å (6 O), In at 2.36 Å (7 O), In at 2.59 Å (6 O)", "Bader_charge_e": -0.74}, {"atom": "O", "its_metals_(and_how_many_O_each_has)": "In at 2.23 Å (6 O), In at 2.24 Å (7 O), In at 2.38 Å (6 O), In at 2.63 Å (6 O)", "Bader_charge_e": -1.0}, {"atom": "O", "its_metals_(and_how_many_O_each_has)": "Zn at 2.04 Å (4 O), In at 2.07 Å (5 O), In at 2.18 Å (6 O)", "Bader_charge_e": -1.03}], "moving_O's_metals": "In at 2.09 Å (6 O), In at 2.36 Å (7 O), In at 2.59 Å (6 O)", "atoms_within_3.5_Å_of_the_moving_O_xyz": "O 0.00 0.00 0.00; O 1.87 0.36 -0.43; O -1.95 0.25 0.32; In 0.12 -1.01 -1.82; In 1.39 0.85 1.70; In 0.77 2.02 -1.43; Zn -1.29 2.03 1.09; O 0.51 2.61 0.61; In -1.70 -0.84 2.06; O -0.62 0.97 2.67; O 0.08 0.68 -2.98; O -2.06 -1.23 -2.32; O -0.06 -3.05 -1.62; O 2.04 -0.98 2.66", "imaginary_wavenumber_cm⁻¹": 295}, "end": {"it_is": "a peroxide ion", "bonds": ["O–O at 1.494 Å"], "its_anions": [{"atom": "O", "its_metals_(and_how_many_O_each_has)": "In at 2.23 Å (5 O), In at 2.24 Å (6 O)", "Bader_charge_e": -0.69}, {"atom": "O", "its_metals_(and_how_many_O_each_has)": "In at 2.14 Å (6 O), In at 2.15 Å (6 O)", "Bader_charge_e": -0.72}]}, "end_over_the_start_eV": {"r²SCAN": 0.09, "HSE06": 0.02, "DD-PBE0": 0.02, "HISS": 0.01, "HSE06, relaxed": 0.02}, "barrier_eV": {"r²SCAN": 1.07, "HSE06": 1.47, "DD-PBE0": 1.5, "HISS": 1.85, "HSE06, relaxed": 1.46}, "barrier's_range_across_methods": {"eV": 0.78, "percent_of_their_mean": 53}, "zero-point_change_eV": -0.05, "rates": {"100 °C": {"prefactor_THz": 48.0, "log10_of_the_rate_per_second": {"r²SCAN": -0.8, "HSE06": -6.1, "DD-PBE0": -6.6, "HISS": -11.3, "HSE06, relaxed": -6.0}, "range_in_decades": 10.6}, "250 °C": {"prefactor_THz": 40.0, "log10_of_the_rate_per_second": {"r²SCAN": 3.3, "HSE06": -0.5, "DD-PBE0": -0.9, "HISS": -4.2, "HSE06, relaxed": -0.4}, "range_in_decades": 7.5}, "400 °C": {"prefactor_THz": 36.0, "log10_of_the_rate_per_second": {"r²SCAN": 5.6, "HSE06": 2.6, "DD-PBE0": 2.3, "HISS": -0.3, "HSE06, relaxed": 2.7}, "range_in_decades": 5.9}}}], "barriers_of_the_other_hops_that_were_found,_in_r²SCAN_at_the_lower_cutoff_eV": [1.31, 1.73, 1.92, 2.4], "notes": ["In r²SCAN, HSE06, DD-PBE0, HISS and relaxed HSE06, another charge's lowest form lies under the top of every hop that was found, so it may sooner change its charge in a film that has free electrons. Doing so in place may take more."]}], "note_on_the_runs": "A run of rough relaxations has up to four, with the time of all and the steps of the longest.", "run_times": ["rough r²SCAN relaxations of a search, in our DFT code, 15 runs (175 atoms): 336 to 2,572 s each on 4 vCPUs (AMD EPYC, Intel Xeon).", "rough r²SCAN bands, with their saddles and descents, in our DFT code, 35 runs (175 atoms): 205 to 7,578 s each on 4 vCPUs (AMD EPYC, Intel Xeon).", "r²SCAN saddle search and single point, in our DFT code, 3 runs (175 atoms): 519 to 1,105 s each on 8 vCPUs (Intel Xeon).", "single points in HSE06, DD-PBE0, HISS, with the search for lower states, in our DFT code, 3 runs (175 atoms): 756 to 840 s each on 16 vCPUs (AMD EPYC).", "HSE06 saddle search and single point, in our DFT code, 3 runs (175 atoms): 826 to 2,699 s each on 16 vCPUs (AMD EPYC, Intel Xeon).", "r²SCAN relaxation and single point, in our DFT code, 3 runs (175 atoms): 220 to 262 s each on 8 vCPUs (AMD EPYC).", "single points in HSE06, DD-PBE0, HISS, with the search for lower states, in our DFT code, 3 runs (175 atoms): 44 to 52 s each on one H100.", "HSE06 relaxation and single point, in our DFT code, 3 runs (175 atoms): 24 to 33 s each on one H100.", "the whole cell's rough r²SCAN force constants, by finite differences, in our DFT code, 6 runs (175 atoms): 211 to 279 s each on one H100.", "single points in r²SCAN, HSE06, DD-PBE0, HISS, with the search for lower states, in our DFT code, 2 runs (175 atoms): 43 s each on one H100."]}